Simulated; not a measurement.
{"formula": "Ba2Ga(OH)7", "space_group": "C2/c", "property": "Bader charges", "method": {"name": "r²SCAN, with Bader's analysis of the density", "program": "our DFT code", "known_error": "In our tests on over 100 crystals, our DFT code's and VASP's mean charges of an element differed by 0.01 e in the median, and by about 0.3 e at most, in perchlorates, where our DFT code's match a calculation with all the electrons."}, "notes": ["Sites are numbered by element in the order of the structure's list, and are given only where an element's atoms differ by 0.05 e or more.", "A Bader charge is not an oxidation state: in a salt it's usually smaller, and in an alloy it also counts how the atoms share the space.", "Our own script averages the atoms' charges, and gives any maximum of the density on a bond between two like atoms of a non-metal or metalloid to those atoms.", "The remaining notes are on the crystal's structure and ground state.", "The gap in r²SCAN is typically 20 to 30% too narrow, by our tests."], "structure": {"cell": {"a": 11.696, "b": 6.213, "c": 10.36, "beta": 99.69}, "sites": [["Ba", "8f", 0.1222, 0.1939, 0.6341], ["Ga", "4c", 0.25, 0.25, 0], ["O", "4e", 0, 0.4893, 0.25], ["O", "8f", 0.1084, 0.0744, 0.9042], ["O", "8f", 0.1739, 0.4772, 0.4609], ["O", "8f", 0.1917, 0.2235, 0.1718], ["H", "4e", 0, 0.3344, 0.25], ["H", "8f", 0.1112, 0.5071, 0.8851], ["H", "8f", 0.1323, 0.3299, 0.1767], ["H", "8f", 0.1411, 0.0511, 0.3691]], "relaxed_in": "r²SCAN", "starting_structure": "a guess, made by putting other elements into another crystal's structure, and relaxing or resizing it with learned potentials"}, "values": {"mean_charges_e": {"Ba": 1.65, "Ga": 2.01, "O": -1.32, "H": 0.56}, "charges_of_unlike_sites_e": {"O1": -1.29, "O2": -1.3, "O3": -1.35, "O4": -1.31, "H1": 0.52, "H2": 0.6, "H3": 0.55, "H4": 0.53}, "mean_basin_volumes_Å3": {"Ba": 24.4, "Ga": 7.2, "O": 16.1, "H": 2.5}}, "ground_state": {"method": "r²SCAN", "program": "our DFT code", "energy_above_hull_meV_per_atom": 0, "magnetic_order": "none"}, "run_times": {"this_property": ["Our DFT code, r²SCAN single point with Bader charges (34 atoms, 108 k-points): 20 s on 16 vCPUs (Intel Xeon)."]}}